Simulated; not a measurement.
{"material": "amorphous Sb₁₅Ge₉Se₇₆", "family": "chalcogenide glasses", "design": {"Ge": 9, "As": 0, "Sb": 15, "Si": 0, "Ga": 0, "chalcogens": {"Se": 100}}, "nominal_atomic_percent": {"Sb": 15, "Ge": 9, "Se": 76.0}, "method": "One small cell of this glass. Two learned potentials were used, both NEPs fitted to r²SCAN-D3. The second is the first, fitted further with 1,739 structures of Sb with S, Se or Te. The second quenched this cell from the melt, at the density of its own larger glasses. The first's quench, which is also among the runs, only gave the glass's own record its density. r²SCAN-D3 in the DFT code relaxed the atoms without spin, with the volume held, and HSE06 was run on the result. A gap lies between a cell's highest filled and lowest empty levels at Γ. The gap without tail states leaves about four orbitals per hundred atoms out of each band. The formation energy is from the elements' crystals, with no correction. The quench is many orders of magnitude faster than any real melt's, and the glass has no hydrogen or pores, so a deposited film may be denser or lighter. This composition may crystallise or unmix when it is really melted. The potentials' structures are approximate, which can leave the gaps a little too narrow, and the second's haven't been compared with measurements.", "check_against_measurements": "None of these values has been checked against measurements.", "atoms_in_the_cell": {"Ge": 7, "Sb": 12, "Se": 61}, "shows_crystalline_order": false, "formation_energy_ev_per_atom": -0.088, "r2scan_gap_ev": null, "r2scan_gap_without_tail_states_ev": 1.617, "hse06_gap_ev": null, "hse06_gap_without_tail_states_ev": 2.132, "relaxation": {"converged": true, "largest_force_left_ev_per_angstrom": 0.05}, "structure_from_the_learned_potential": {"cubic_cell_side_angstrom": 13.697, "positions_angstrom": {"Ge": [[2.374, 8.646, 0.263], [6.543, 3.023, 12.761], [5.947, 0.174, 0.164], [10.005, 9.249, 12.656], [9.626, 2.96, 6.396], [1.761, 2.879, 9.869], [10.617, 11.949, 1.077]], "Sb": [[9.766, 6.04, 4.135], [8.594, 0.174, 9.439], [0.186, 13.675, 9.122], [1.293, 1.932, 1.071], [4.17, 12.07, 11.212], [0.874, 10.178, 10.675], [0.103, 4.993, 13.09], [8.178, 9.825, 2.877], [6.6, 0.605, 5.4], [11.692, 3.017, 2.42], [8.211, 6.147, 0.48], [7.095, 9.753, 6.725]], "Se": [[13.306, 10.852, 5.584], [7.775, 8.516, 13.137], [4.126, 8.001, 12.502], [4.07, 3.528, 9.866], [11.809, 13.277, 2.672], [4.071, 7.911, 5.467], [9.5, 9.976, 5.017], [11.35, 5.588, 2.095], [10.729, 1.753, 9.956], [9.899, 11.261, 11.324], [10.027, 4.929, 7.7], [3.533, 9.426, 10.682], [7.63, 3.555, 10.691], [2.294, 12.149, 13.094], [7.713, 1.885, 7.489], [8.803, 3.584, 4.267], [2.409, 4.07, 0.088], [7.694, 9.262, 9.268], [0.894, 12.6, 4.713], [9.857, 3.317, 11.451], [5.895, 10.748, 3.916], [0.082, 8.37, 2.882], [7.603, 6.959, 8.772], [7.283, 7.076, 6.452], [4.408, 9.505, 7.129], [3.057, 10.749, 1.145], [2.381, 5.952, 7.664], [8.433, 12.259, 1.872], [1.376, 0.96, 11.238], [0.281, 12.453, 2.444], [7.851, 1.579, 0.392], [11.067, 7.465, 11.389], [1.99, 11.859, 8.69], [11.169, 9.637, 1.043], [0.357, 4.71, 10.513], [11.537, 1.549, 6.201], [4.669, 1.57, 12.407], [1.442, 5.102, 5.672], [10.265, 13.273, 5.888], [6.204, 11.751, 12.819], [0.925, 9.03, 4.987], [7.508, 6.679, 2.936], [11.495, 8.549, 9.344], [0.453, 3.045, 3.263], [12.589, 2.57, 13.596], [6.18, 12.149, 8.549], [11.103, 12.821, 12.622], [0.318, 8.659, 12.879], [1.196, 1.953, 7.759], [4.388, 2.224, 2.606], [5.848, 5.098, 13.679], [12.349, 4.671, 7.699], [4.58, 8.894, 3.389], [4.925, 2.56, 4.885], [4.829, 13.239, 6.991], [12.973, 5.985, 5.865], [0.109, 8.309, 9.014], [4.204, 4.508, 7.715], [4.823, 13.618, 2.28], [1.927, 7.133, 2.073], [10.16, 12.313, 8.029]]}}, "structure_relaxed_by_dft": {"cubic_cell_side_angstrom": 13.697, "positions_angstrom": {"Ge": [[2.655, 8.509, 13.678], [6.371, 3.201, 12.846], [5.849, 0.276, 0.232], [10.353, 8.891, 12.767], [9.339, 2.816, 6.057], [1.293, 3.065, 10.232], [11.212, 11.788, 1.137]], "Sb": [[9.304, 6.866, 4.794], [8.139, 0.529, 9.467], [0.119, 0.076, 9.202], [1.083, 2.276, 1.066], [3.976, 12.428, 11.337], [0.987, 10.035, 10.572], [13.277, 5.243, 12.954], [8.395, 9.908, 2.548], [6.37, 0.874, 5.155], [11.575, 3.486, 2.573], [8.542, 5.546, 1.144], [6.796, 10.053, 7.159]], "Se": [[13.309, 10.387, 4.911], [8.466, 7.432, 12.984], [4.524, 8.229, 12.178], [3.307, 4.31, 10.62], [12.359, 13.316, 2.608], [4.725, 8.006, 4.943], [9.827, 9.43, 4.669], [11.21, 6.019, 2.17], [10.362, 1.732, 10.03], [9.613, 11.004, 11.867], [10.243, 4.63, 7.34], [3.775, 9.8, 10.57], [7.288, 3.793, 10.681], [1.928, 12.184, 13.016], [7.417, 2.088, 7.38], [8.216, 3.182, 4.104], [1.975, 4.377, 13.471], [7.158, 9.036, 9.553], [1.084, 12.182, 5.038], [9.563, 3.691, 11.172], [6.391, 11.067, 3.798], [0.726, 7.355, 2.746], [8.602, 7.352, 8.678], [7.378, 6.809, 6.717], [4.295, 9.423, 6.729], [2.612, 10.662, 0.974], [3.356, 6.003, 7.312], [9.143, 12.415, 2.105], [0.91, 1.081, 11.506], [0.975, 13.022, 2.819], [7.826, 1.605, 0.208], [11.236, 7.546, 10.941], [1.921, 12.005, 8.784], [11.495, 9.375, 1.135], [13.131, 4.54, 10.448], [11.104, 1.178, 6.041], [4.42, 1.763, 12.727], [1.851, 5.087, 5.737], [9.662, 12.989, 6.027], [5.967, 11.834, 12.958], [0.834, 8.378, 4.858], [7.371, 6.868, 3.058], [12.122, 8.909, 9.203], [0.392, 3.445, 3.258], [12.271, 2.736, 0.096], [5.85, 12.25, 8.359], [11.407, 12.366, 12.534], [0.676, 7.997, 12.564], [1.4, 2.071, 8.059], [4.137, 2.324, 2.494], [5.848, 5.155, 0.293], [12.405, 3.671, 7.345], [4.733, 9.532, 3.117], [4.166, 2.307, 4.875], [4.577, 13.384, 6.726], [13.365, 5.642, 6.288], [0.629, 8.221, 8.761], [4.242, 4.173, 8.465], [4.703, 0.0, 2.335], [2.95, 7.209, 1.963], [9.682, 12.425, 8.313]]}}, "notes_on_the_results": {"why_null": "Values of r2scan_gap_ev and hse06_gap_ev that aren't known to be sound are left out."}, "run_times": ["the first learned potential's quench at 0.5 K/ps in LAMMPS, 4 melts to a run, 4 runs (400 atoms): 6,151 to 6,422 s each on 4 vCPUs (AMD EPYC).", "the second learned potential's quench at 0.5 K/ps in LAMMPS, 16 melts to a run: 7,215 s on 16 vCPUs (AMD EPYC).", "the second learned potential's quench of small cells in LAMMPS, 6 cells to a run: 109 s on 8 vCPUs (Intel Xeon).", "r²SCAN-D3 relaxation of the atoms in the DFT code, 6 cells to a run: 321 s on 16 vCPUs (AMD EPYC).", "HSE06 single point, 6 cells to a run: 295 s on 16 vCPUs (Intel Xeon).", "r²SCAN-D3 single point, 6 cells to a run: 85 s on 16 vCPUs (Intel Xeon)."]}